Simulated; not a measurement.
{"material": "F-43m ZnTe(110) on R-3 MgTiO₃(10-14)", "family": "junctions of semiconductors and insulators", "design": {"substrate": "MgTiO3", "film": "ZnTe", "fit": 1}, "method": "One abrupt interface between two stoichiometric slabs in vacuum, at 0 K, with the film strained to the substrate. Indices are on the axes of each space group's standard setting. Each crystal was relaxed beforehand in r²SCAN+rVV10 in VASP. The learned potential PET-MAD ranked its faces and endings, and with D3 chose the arrangement, and but for magnetic metals and some other magnets set the film's thinning and inner displacements and each slab's far face, which DFT holds as they are. r²SCAN+rVV10 in our DFT code (PAW, 480 eV, dipole correction) relaxed up to 6 Å on each side of the interface, and the same atoms of each slab alone, for up to three pairs of endings. The values are those of the pair with the highest work of separation less the cost of its two cuts, which is the potential's less what the bare slabs gain in DFT. Band edges are those of the unstrained bulk crystals in HSE06, plus any spin–orbit shift from r²SCAN in VASP, lined up by the atoms' potentials in each slab's middle, and followed to the interface along any field there.", "check_against_measurements": {"summary": "The valence offsets were compared with published measurements on 103 pairs, whatever face was measured, and the conduction offsets on 40, many of them derived from measured gaps. They were 0.91 and 0.93 eV off (root mean square). Half of the valence offsets were within 0.38 eV, but 19 missed by over 1 eV, and the worst by 3.9 eV. Sorted afterwards, those with a face that is said to be made neutral by a partly filled plane, or with a warning of a field, did no better than predicting no change, and those with a gap of over 6 eV were about 1.2 eV off. The work and the dipole are unchecked. About a fifth of the library was added after this comparison: most of its magnets, ordered alloys and semimetals, every crystal of over 24 atoms, and those with Pr, Nd or a noble gas.", "properties": {"valence offset": {"bar": "missed, with a mean error in a change of 0.92 eV, against a bar of 0.35 and 1.76 for predicting no change", "least_change_taken_as_resolved": "0.95 eV"}, "conduction offset": {"bar": "missed, with a mean error in a change of 0.70 eV, against a bar of 0.35 and 1.42 for predicting no change", "least_change_taken_as_resolved": "0.95 eV"}}}, "known_limit": "Our DFT code often warns that a k-mesh, which is shifted off Γ, lacks the crystal's symmetry. For 107 bulk crystals with that warning, the HSE06 gaps were within 0.1 eV of VASP's. Its effect on the slabs is untested.", "warnings": ["Nothing tests how far the two crystals would react in time, or whether this interface could be grown. Other faces, endings or oxygen contents can give very different values."], "caution": "Some of these results are doubtful; see the notes after them.", "substrate": {"formula": "MgTiO3", "space_group": "R-3", "lattice_lengths_A": [5.045, 5.045, 13.805], "face": "(10-14)", "cells_in_the_ending": 1, "outer_planes_before_relaxing": "O, O₂ at 0.7 Å, MgTi at 1.1 Å, MgTi at 1.5 Å (the cut goes through a plane of O₂, and leaves it partly filled, with O)", "on_the_relaxed_bare_face": "each element's outermost atom lies at a depth of 0.0 Å for O, 1.0 Å for Ti and 1.1 Å for Mg", "hse06_gap_eV": 5.27, "r2scan_rvv10_gap_without_spin_orbit_coupling_eV": 4.02, "spin_orbit_coupling_included": false, "bare_ionisation_energy_eV": 8.41, "bare_electron_affinity_eV": 3.14}, "film": {"formula": "ZnTe", "space_group": "F-43m", "lattice_lengths_A": [6.085, 6.085, 6.085], "face": "(110)", "cells_in_the_ending": 1, "outer_planes_before_relaxing": "ZnTe, ZnTe at 2.2 Å", "on_the_relaxed_bare_face": "each element's outermost atom lies at a depth of 0.0 Å for Te and 0.8 Å for Zn", "note": "The lattice lengths are the unstrained crystal's, and the bare levels the strained film's.", "hse06_gap_eV": 2.03, "r2scan_rvv10_gap_without_spin_orbit_coupling_eV": 1.83, "spin_orbit_coupling_included": true, "bare_ionisation_energy_eV": 5.35, "bare_electron_affinity_eV": 3.31}, "fit": "3 cells of ZnTe(110) on 2 of MgTiO₃(10-14), with [1-1-2] along [20-2-1], in 74.9 Å² and 194 atoms; the film is strained by −0.4% and −4.3% in the plane and +1.8% along its normal", "values": {"valence_offset_eV": 3.4, "conduction_offset_eV": 0.16, "work_of_separation_J_per_m2": 0.43, "shortest_distance_across_A": 1.99, "interface_dipole_eV": 0.34, "alignment": "staggered (type II), with the lower conduction edge in MgTiO₃ and the higher valence edge in ZnTe"}, "standard_errors": {}, "definitions": {"valence_offset_eV": "The film's valence edge less the substrate's.", "conduction_offset_eV": "The film's conduction edge less the substrate's.", "work_of_separation_J_per_m2": "The energy to part the interface into two relaxed slabs, with the film still strained.", "shortest_distance_across_A": "The shortest distance between an atom of the substrate and one of the film.", "interface_dipole_eV": "How far joining raises the film's levels against the substrate's, from where a common vacuum level puts them."}, "search": ["the learned potential PET-MAD, with D3's dispersion, relaxed 32 placings, and has a work of separation of 0.50 J/m² for this one", "MgTiO₃ ends, before relaxing and in one cell of its face, in O, O₂ at 0.7 Å, MgTi at 1.1 Å, MgTi at 1.5 Å (the cut goes through a plane of O₂, and leaves it partly filled, with O)", "ZnTe ends, before relaxing and in one cell of its face, in ZnTe, ZnTe at 2.2 Å"], "other_endings": [], "bonding": "shortest distance across 1.99 Å (Zn–O, the film's atom first); contacts within 1.17 times their covalent radii and 0.7 Å of both atoms' shortest: Zn–O 2.7 per nm² at 1.99–2.11 Å, Te–Ti 1.3 per nm² at 2.97 Å, Te–Mg 2.7 per nm² at 3.01–3.03 Å", "structure": {"cell_A": [[0.0, 7.423, 0.0], [-10.089, 0.0, 0.0], [0.0, 0.0, 51.2]], "symbols": "O O O Mg Ti Ti Mg O O O O O O Mg Ti Ti Mg O O O O O O Mg Ti Ti Mg O O O O O O Mg Ti Ti Mg O O O O O O Mg Ti Ti Mg O O O O O O Mg Ti Ti Mg O O O O O O Mg Ti Ti Mg O O O O O O Mg Ti Ti Mg O O O O O O Mg Ti Ti Mg O O O O O O Mg Ti Ti Mg O O O O O O Mg Ti Ti Mg O O O O O O Mg Ti Ti Mg O O O O O O Mg Ti Ti Mg O O O O O O Mg Ti Ti Mg O O O Zn Te Zn Te Zn Te Zn Te Zn Te Zn Te Zn Te Zn Te Zn Te Zn Te Zn Te Zn Te Zn Te Zn Te Zn Te Zn Te Zn Te Zn Te Zn Te Zn Te Zn Te Zn Te Zn Te Zn Te Zn Te Zn Te Zn Te", "substrate_atoms": 140, "positions_from_the_learned_potential_A": [[-3.53, 0.13, 6.57], [-4.42, 4.9, 7.24], [-0.81, 1.17, 7.21], [-4.96, 2.91, 7.68], [-9.93, 6.67, 7.54], [-2.44, 0.72, 7.86], [-2.63, 4.56, 8.13], [-1.66, 6.3, 8.18], [-3.11, 2.53, 8.24], [-4.04, 7.2, 9.06], [-0.99, 3.64, 9.21], [-1.81, 0.96, 9.94], [-3.36, 4.57, 10.01], [-2.5, 6.42, 10.26], [-2.5, 2.63, 10.25], [-5.04, 4.19, 10.7], [-10.08, 0.45, 10.7], [-4.19, 2.29, 10.97], [-0.7, 5.88, 11.03], [-1.53, 3.23, 11.74], [-3.51, 7.03, 11.92], [-4.35, 4.38, 12.66], [-0.84, 0.55, 12.67], [-5.04, 2.38, 12.97], [-0.0, 6.08, 12.98], [-2.52, 0.18, 13.4], [-2.52, 3.89, 13.41], [-1.68, 5.71, 13.71], [-3.22, 1.89, 13.72], [-4.06, 6.66, 14.46], [-0.98, 3.03, 14.63], [-1.83, 0.38, 15.36], [-3.36, 3.98, 15.38], [-2.52, 5.8, 15.68], [-2.52, 2.09, 15.69], [-5.04, 3.61, 16.11], [-0.0, 7.31, 16.12], [-4.2, 1.72, 16.42], [-0.7, 5.31, 16.43], [-1.54, 2.67, 17.17], [-3.51, 6.46, 17.34], [-4.35, 3.81, 18.07], [-0.84, 7.4, 18.08], [-5.04, 1.81, 18.39], [-0.0, 5.51, 18.4], [-2.52, 7.04, 18.82], [-2.52, 3.32, 18.83], [-1.68, 5.15, 19.13], [-3.22, 1.32, 19.14], [-4.05, 6.09, 19.87], [-0.99, 2.46, 20.08], [-1.82, 7.25, 20.78], [-3.37, 3.4, 20.82], [-2.51, 5.23, 21.05], [-2.51, 1.51, 21.11], [-5.05, 3.04, 21.53], [-0.0, 6.74, 21.53], [-4.19, 1.11, 21.82], [-0.7, 4.75, 21.84], [-1.58, 2.08, 22.65], [-3.51, 5.91, 22.67], [-4.41, 3.17, 23.54], [-0.88, 6.84, 23.56], [-4.95, 1.14, 23.69], [-0.08, 5.0, 23.84], [-2.67, 6.38, 24.18], [-2.6, 2.82, 24.26], [-1.73, 4.62, 24.52], [-3.22, 0.75, 24.75], [-4.08, 5.63, 25.15], [-8.58, 0.13, 6.57], [-9.47, 4.9, 7.24], [-5.86, 1.17, 7.21], [-10.0, 2.91, 7.68], [-4.89, 6.67, 7.54], [-7.49, 0.72, 7.86], [-7.67, 4.56, 8.13], [-6.7, 6.3, 8.18], [-8.16, 2.53, 8.24], [-9.09, 7.2, 9.06], [-6.03, 3.64, 9.21], [-6.85, 0.96, 9.94], [-8.41, 4.57, 10.01], [-7.55, 6.42, 10.26], [-7.55, 2.63, 10.25], [-10.09, 4.19, 10.7], [-5.03, 0.45, 10.7], [-9.24, 2.29, 10.97], [-5.74, 5.88, 11.03], [-6.57, 3.23, 11.74], [-8.55, 7.03, 11.92], [-9.39, 4.38, 12.66], [-5.89, 0.55, 12.67], [-10.09, 2.38, 12.97], [-5.04, 6.08, 12.98], [-7.57, 0.18, 13.4], [-7.57, 3.89, 13.41], [-6.73, 5.71, 13.71], [-8.26, 1.89, 13.72], [-9.11, 6.66, 14.46], [-6.03, 3.03, 14.63], [-6.87, 0.38, 15.36], [-8.41, 3.98, 15.38], [-7.57, 5.8, 15.68], [-7.57, 2.09, 15.69], [-10.09, 3.61, 16.11], [-5.04, 7.31, 16.12], [-9.25, 1.72, 16.42], [-5.74, 5.31, 16.43], [-6.58, 2.67, 17.17], [-8.55, 6.46, 17.34], [-9.39, 3.81, 18.07], [-5.89, 7.4, 18.08], [-10.09, 1.81, 18.39], [-5.04, 5.51, 18.4], [-7.57, 7.04, 18.82], [-7.57, 3.32, 18.83], [-6.73, 5.15, 19.13], [-8.26, 1.32, 19.14], [-9.1, 6.1, 19.87], [-6.04, 2.46, 20.06], [-6.88, 7.23, 20.78], [-8.42, 3.4, 20.84], [-7.58, 5.25, 21.09], [-7.57, 1.5, 21.09], [-0.01, 3.06, 21.55], [-5.06, 6.7, 21.5], [-9.25, 1.15, 21.83], [-5.76, 4.72, 21.86], [-6.56, 2.05, 22.58], [-8.56, 5.9, 22.76], [-9.5, 3.22, 23.55], [-5.92, 6.8, 23.55], [-10.05, 1.19, 23.77], [-5.14, 4.93, 23.86], [-7.66, 6.52, 24.25], [-7.67, 2.78, 24.04], [-6.73, 4.43, 24.58], [-8.14, 0.82, 24.45], [-9.16, 5.57, 25.24], [-5.94, 3.98, 43.87], [-6.89, 6.23, 44.63], [-6.22, 7.27, 42.32], [-6.99, 2.36, 42.19], [-9.57, 6.07, 40.01], [-6.98, 6.1, 40.06], [-6.21, 7.3, 37.86], [-6.99, 2.37, 37.86], [-6.21, 3.59, 35.67], [-6.99, 6.08, 35.67], [-6.21, 7.3, 33.48], [-6.99, 2.37, 33.48], [-6.23, 3.64, 31.32], [-7.01, 6.13, 31.32], [-6.1, 0.09, 29.32], [-7.09, 2.48, 29.15], [-6.03, 4.07, 27.4], [-6.79, 6.45, 27.09], [-2.58, 1.51, 43.87], [-3.52, 3.76, 44.63], [-2.86, 4.8, 42.32], [-3.63, 7.31, 42.19], [-6.21, 3.6, 40.01], [-3.62, 3.62, 40.06], [-2.85, 4.83, 37.86], [-3.63, 7.32, 37.86], [-2.85, 1.11, 35.67], [-3.63, 3.61, 35.67], [-2.85, 4.83, 33.48], [-3.63, 7.32, 33.48], [-2.82, 1.06, 31.27], [-3.64, 3.55, 31.33], [-2.85, 4.68, 29.12], [-3.56, 7.19, 29.11], [-2.96, 0.89, 26.8], [-3.64, 3.35, 27.03], [-9.3, 6.46, 43.87], [-0.16, 1.28, 44.63], [-9.59, 2.32, 42.32], [-0.27, 4.83, 42.19], [-2.84, 1.12, 40.01], [-0.25, 1.15, 40.06], [-9.58, 2.35, 37.86], [-0.27, 4.85, 37.86], [-9.58, 6.06, 35.67], [-0.27, 1.13, 35.67], [-9.58, 2.35, 33.48], [-0.27, 4.85, 33.48], [-9.6, 6.06, 31.27], [-0.25, 1.15, 31.27], [-9.69, 2.35, 29.01], [-0.26, 4.87, 29.05], [-9.38, 6.27, 27.07], [-0.36, 1.21, 26.77]], "relaxed_positions_A": [[-3.53, 0.13, 6.57], [-4.42, 4.9, 7.24], [-0.81, 1.17, 7.21], [-4.96, 2.91, 7.68], [-9.93, 6.67, 7.54], [-2.44, 0.72, 7.86], [-2.63, 4.56, 8.13], [-1.66, 6.3, 8.18], [-3.11, 2.53, 8.24], [-4.04, 7.2, 9.06], [-0.99, 3.64, 9.21], [-1.81, 0.96, 9.94], [-3.36, 4.57, 10.01], [-2.5, 6.42, 10.26], [-2.5, 2.63, 10.25], [-5.04, 4.19, 10.7], [-10.08, 0.45, 10.7], [-4.19, 2.29, 10.97], [-0.7, 5.88, 11.03], [-1.53, 3.23, 11.74], [-3.51, 7.03, 11.92], [-4.35, 4.38, 12.66], [-0.84, 0.55, 12.67], [-5.04, 2.38, 12.97], [0.0, 6.08, 12.98], [-2.52, 0.18, 13.4], [-2.52, 3.89, 13.41], [-1.68, 5.71, 13.71], [-3.22, 1.89, 13.72], [-4.06, 6.66, 14.46], [-0.98, 3.03, 14.63], [-1.83, 0.38, 15.36], [-3.36, 3.98, 15.38], [-2.52, 5.8, 15.68], [-2.52, 2.09, 15.69], [-5.04, 3.61, 16.11], [0.0, 7.31, 16.12], [-4.2, 1.72, 16.42], [-0.7, 5.31, 16.43], [-1.54, 2.67, 17.17], [-3.51, 6.46, 17.34], [-4.35, 3.81, 18.07], [-0.84, 7.4, 18.08], [-5.04, 1.81, 18.39], [0.0, 5.51, 18.4], [-2.52, 7.04, 18.82], [-2.52, 3.32, 18.83], [-1.68, 5.15, 19.13], [-3.22, 1.32, 19.14], [-4.06, 6.08, 19.86], [-0.98, 2.46, 20.08], [-1.82, 7.24, 20.77], [-3.37, 3.4, 20.81], [-2.51, 5.23, 21.07], [-2.5, 1.51, 21.12], [-5.04, 3.04, 21.54], [-0.01, 6.74, 21.54], [-4.19, 1.11, 21.82], [-0.7, 4.75, 21.83], [-1.57, 2.08, 22.65], [-3.51, 5.92, 22.68], [-4.4, 3.17, 23.53], [-0.87, 6.84, 23.54], [-4.93, 1.14, 23.71], [-0.07, 5.01, 23.86], [-2.66, 6.37, 24.2], [-2.6, 2.82, 24.28], [-1.72, 4.63, 24.51], [-3.21, 0.75, 24.75], [-4.08, 5.62, 25.15], [-8.58, 0.13, 6.57], [-9.47, 4.9, 7.24], [-5.86, 1.17, 7.21], [-10.0, 2.91, 7.68], [-4.89, 6.67, 7.54], [-7.49, 0.72, 7.86], [-7.67, 4.56, 8.13], [-6.7, 6.3, 8.18], [-8.16, 2.53, 8.24], [-9.09, 7.2, 9.06], [-6.03, 3.64, 9.21], [-6.85, 0.96, 9.94], [-8.41, 4.57, 10.01], [-7.55, 6.42, 10.26], [-7.55, 2.63, 10.25], [-10.09, 4.19, 10.7], [-5.03, 0.45, 10.7], [-9.24, 2.29, 10.97], [-5.74, 5.88, 11.03], [-6.57, 3.23, 11.74], [-8.55, 7.03, 11.92], [-9.39, 4.38, 12.66], [-5.89, 0.55, 12.67], [-10.09, 2.38, 12.97], [-5.04, 6.08, 12.98], [-7.57, 0.18, 13.4], [-7.57, 3.89, 13.41], [-6.73, 5.71, 13.71], [-8.26, 1.89, 13.72], [-9.11, 6.66, 14.46], [-6.03, 3.03, 14.63], [-6.87, 0.38, 15.36], [-8.41, 3.98, 15.38], [-7.57, 5.8, 15.68], [-7.57, 2.09, 15.69], [-10.09, 3.61, 16.11], [-5.04, 7.31, 16.12], [-9.25, 1.72, 16.42], [-5.74, 5.31, 16.43], [-6.58, 2.67, 17.17], [-8.55, 6.46, 17.34], [-9.39, 3.81, 18.07], [-5.89, 7.4, 18.08], [-10.09, 1.81, 18.39], [-5.04, 5.51, 18.4], [-7.57, 7.04, 18.82], [-7.57, 3.32, 18.83], [-6.73, 5.15, 19.13], [-8.26, 1.32, 19.14], [-9.11, 6.09, 19.87], [-6.03, 2.46, 20.06], [-6.88, 7.23, 20.77], [-8.41, 3.41, 20.83], [-7.58, 5.24, 21.11], [-7.57, 1.51, 21.1], [-0.01, 3.06, 21.56], [-5.06, 6.71, 21.51], [-9.25, 1.15, 21.82], [-5.75, 4.73, 21.85], [-6.56, 2.06, 22.58], [-8.55, 5.9, 22.76], [-9.49, 3.22, 23.54], [-5.92, 6.8, 23.53], [-10.04, 1.18, 23.77], [-5.14, 4.94, 23.87], [-7.65, 6.52, 24.27], [-7.66, 2.78, 24.07], [-6.73, 4.45, 24.57], [-8.14, 0.81, 24.45], [-9.15, 5.58, 25.25], [-5.94, 3.99, 43.91], [-6.89, 6.24, 44.68], [-6.23, 7.28, 42.37], [-6.99, 2.37, 42.23], [-9.57, 6.08, 40.05], [-6.98, 6.11, 40.1], [-6.22, 7.31, 37.9], [-6.99, 2.38, 37.9], [-6.22, 3.6, 35.71], [-6.99, 6.09, 35.71], [-6.22, 7.31, 33.52], [-6.99, 2.38, 33.52], [-6.23, 3.65, 31.37], [-7.02, 6.14, 31.36], [-6.09, 0.11, 29.37], [-7.09, 2.5, 29.19], [-6.05, 4.1, 27.43], [-6.77, 6.51, 27.11], [-2.58, 1.52, 43.91], [-3.52, 3.76, 44.68], [-2.86, 4.81, 42.37], [-3.63, 7.32, 42.23], [-6.21, 3.61, 40.05], [-3.62, 3.63, 40.1], [-2.85, 4.83, 37.9], [-3.63, 7.33, 37.9], [-2.85, 1.12, 35.71], [-3.63, 3.62, 35.71], [-2.85, 4.83, 33.52], [-3.63, 7.33, 33.52], [-2.82, 1.07, 31.31], [-3.64, 3.55, 31.37], [-2.86, 4.66, 29.15], [-3.56, 7.18, 29.15], [-2.98, 0.88, 26.84], [-3.67, 3.35, 27.04], [-9.31, 6.47, 43.91], [-0.16, 1.29, 44.68], [-9.59, 2.33, 42.37], [-0.27, 4.84, 42.23], [-2.85, 1.13, 40.05], [-0.25, 1.16, 40.1], [-9.58, 2.36, 37.9], [-0.27, 4.85, 37.9], [-9.58, 6.07, 35.71], [-0.27, 1.14, 35.71], [-9.58, 2.36, 33.52], [-0.27, 4.85, 33.52], [-9.62, 6.06, 31.29], [-0.25, 1.15, 31.29], [-9.7, 2.35, 29.03], [-0.27, 4.87, 29.06], [-9.36, 6.3, 27.09], [-0.38, 1.22, 26.77]], "largest_force_eV_per_A": 0.046}, "notes_on_the_results": {"warnings": ["MgTiO₃'s bare levels, and so the dipole, are those of its partly filled plane, and may be far from a real surface's. So may the line-up, where the crystals hardly bond."]}, "run_times": ["structure search with the learned potential PET-MAD and D3 (194 atoms): 398 s on 16 vCPUs (AMD EPYC).", "r²SCAN+rVV10 potentials and edges of a bulk crystal in our DFT code, 2 runs (2 to 10 atoms): 4 to 5 s each on 16 vCPUs (AMD EPYC).", "HSE06 band edges of a bulk crystal in our DFT code, 2 runs (2 to 10 atoms): 7 to 26 s each on 16 vCPUs (AMD EPYC, Intel Xeon).", "r²SCAN+rVV10 relaxation of a slab in our DFT code, 3 runs (54 to 194 atoms): 30 to 677 s each on 16 vCPUs (Intel Xeon).", "r²SCAN+rVV10 single point of a slab in our DFT code, 3 runs (54 to 194 atoms): 34 to 319 s each on 16 vCPUs (AMD EPYC, Intel Xeon)."]}